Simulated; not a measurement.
{"material": "C2/m Al₂O₃(100) on I-4 ZnAl₂Se₄(100)", "family": "junctions of semiconductors and insulators", "design": {"substrate": "ZnAl2Se4", "film": "Al2O3 C2/m", "fit": 1}, "method": "One abrupt interface between two stoichiometric slabs in vacuum, at 0 K, with the film strained to the substrate. Indices are on the axes of each space group's standard setting. Each crystal was relaxed beforehand in r²SCAN+rVV10 in VASP. The learned potential PET-MAD ranked its faces and endings, and with D3 chose the arrangement, and but for magnetic metals and some other magnets set the film's thinning and inner displacements and each slab's far face, which DFT holds as they are. r²SCAN+rVV10 in our DFT code (PAW, 480 eV, dipole correction) relaxed up to 6 Å on each side of the interface, and the same atoms of each slab alone, for up to three pairs of endings. The values are those of the pair with the highest work of separation less the cost of its two cuts, which is the potential's less what the bare slabs gain in DFT. Band edges are those of the unstrained bulk crystals in HSE06, plus any spin–orbit shift from r²SCAN in VASP, lined up by the atoms' potentials in each slab's middle, and followed to the interface along any field there.", "check_against_measurements": {"summary": "The valence offsets were compared with published measurements on 103 pairs, whatever face was measured, and the conduction offsets on 40, many of them derived from measured gaps. They were 0.91 and 0.93 eV off (root mean square). Half of the valence offsets were within 0.38 eV, but 19 missed by over 1 eV, and the worst by 3.9 eV. Sorted afterwards, those with a face that is said to be made neutral by a partly filled plane, or with a warning of a field, did no better than predicting no change, and those with a gap of over 6 eV were about 1.2 eV off. The work and the dipole are unchecked. About a fifth of the library was added after this comparison: most of its magnets, ordered alloys and semimetals, every crystal of over 24 atoms, and those with Pr, Nd or a noble gas.", "properties": {"valence offset": {"bar": "missed, with a mean error in a change of 0.92 eV, against a bar of 0.35 and 1.76 for predicting no change", "least_change_taken_as_resolved": "0.95 eV"}, "conduction offset": {"bar": "missed, with a mean error in a change of 0.70 eV, against a bar of 0.35 and 1.42 for predicting no change", "least_change_taken_as_resolved": "0.95 eV"}}}, "known_limit": "Our DFT code often warns that a k-mesh, which is shifted off Γ, lacks the crystal's symmetry. For 107 bulk crystals with that warning, the HSE06 gaps were within 0.1 eV of VASP's. Its effect on the slabs is untested.", "warnings": ["Nothing tests how far the two crystals would react in time, or whether this interface could be grown. Other faces, endings or oxygen contents can give very different values."], "caution": "Some of these results are doubtful; see the notes after them.", "substrate": {"formula": "ZnAl2Se4", "space_group": "I-4", "lattice_lengths_A": [5.543, 5.543, 10.852], "face": "(100)", "cells_in_the_ending": 1, "outer_planes_before_relaxing": "Se₂, ZnAl₂ at 1.5 Å, Se₄ at 2.8 Å (the cut goes through a plane of Se₄, and leaves it partly filled, with Se₂)", "on_the_relaxed_bare_face": "each element's outermost atom lies at a depth of 0.0 Å for Se, 1.3 Å for Al and 1.8 Å for Zn", "hse06_gap_eV": 3.23, "r2scan_rvv10_gap_without_spin_orbit_coupling_eV": 2.89, "spin_orbit_coupling_included": true, "bare_ionisation_energy_eV": 7.28, "bare_electron_affinity_eV": 4.05}, "film": {"formula": "Al2O3", "space_group": "C2/m", "lattice_lengths_A": [11.754, 2.903, 5.61], "face": "(100)", "cells_in_the_ending": 1, "outer_planes_before_relaxing": "AlO₂, Al at 0.9 Å, O₂ at 2.0 Å", "on_the_relaxed_bare_face": "each element's outermost atom lies at a depth of 0.0 Å for O and 0.3 Å for Al", "note": "The lattice lengths are the unstrained crystal's, and the bare levels the strained film's.", "hse06_gap_eV": 6.64, "r2scan_rvv10_gap_without_spin_orbit_coupling_eV": 5.57, "spin_orbit_coupling_included": false, "bare_ionisation_energy_eV": 8.05, "bare_electron_affinity_eV": 1.41}, "fit": "4 cells of Al₂O₃(100) on 1 of ZnAl₂Se₄(100), with [010] along [010], in 60.2 Å² and 209 atoms; the film is strained by −3.3% and −4.5% in the plane and +4.1% along its normal", "values": {"valence_offset_eV": -0.63, "conduction_offset_eV": 2.77, "work_of_separation_J_per_m2": 0.18, "shortest_distance_across_A": 3.06, "interface_dipole_eV": 0.14, "alignment": "straddling (type I), with the lower conduction edge in ZnAl₂Se₄ and the higher valence edge in ZnAl₂Se₄"}, "standard_errors": {}, "definitions": {"valence_offset_eV": "The film's valence edge less the substrate's.", "conduction_offset_eV": "The film's conduction edge less the substrate's.", "work_of_separation_J_per_m2": "The energy to part the interface into two relaxed slabs, with the film still strained.", "shortest_distance_across_A": "The shortest distance between an atom of the substrate and one of the film.", "interface_dipole_eV": "How far joining raises the film's levels against the substrate's, from where a common vacuum level puts them."}, "search": ["the learned potential PET-MAD, with D3's dispersion, relaxed 32 placings, and has a work of separation of 0.17 J/m² for this one", "ZnAl₂Se₄ ends, before relaxing and in one cell of its face, in Se₂, ZnAl₂ at 1.5 Å, Se₄ at 2.8 Å (the cut goes through a plane of Se₄, and leaves it partly filled, with Se₂)", "Al₂O₃ ends, before relaxing and in one cell of its face, in AlO₂, Al at 0.9 Å, O₂ at 2.0 Å"], "other_endings": [], "bonding": "shortest distance across 3.06 Å (Al–Se, the film's atom first); contacts within 1.17 times their covalent radii and 0.7 Å of both atoms' shortest: none", "structure": {"cell_A": [[5.543, 0.0, 0.0], [0.0, 10.852, 0.0], [0.0, 0.0, 57.6]], "symbols": "Se Se Zn Al Al Se Se Se Se Zn Al Al Se Se Se Se Zn Al Al Se Se Se Se Zn Al Al Se Se Se Se Zn Al Al Se Se Se Se Zn Al Al Se Se Se Se Zn Al Al Se Se O O Al Al O O Al Al O O O O Al Al O O Al Al O O O O Al Al O O Al Al O O O O Al Al O O Al Al O O O O Al Al O O Al Al O O O O Al Al O O Al Al O O O O Al Al O O Al Al O O O O Al Al O O Al Al O O O O Al Al O O Al Al O O O O Al Al O O Al Al O O O O Al Al O O Al Al O O O O Al Al O O Al Al O O O O Al Al O O Al Al O O O O Al Al O O Al Al O O O O Al Al O O Al Al O O O O Al Al O O Al Al O O", "substrate_atoms": 49, "positions_from_the_learned_potential_A": [[1.46, 1.28, 6.57], [4.11, 4.14, 6.68], [0.35, 0.46, 8.4], [5.17, 4.98, 8.5], [2.74, 2.65, 7.91], [4.13, 6.88, 9.46], [1.45, 9.42, 9.51], [1.42, 3.95, 9.58], [4.1, 1.47, 9.61], [2.76, 5.45, 10.96], [2.79, 10.84, 10.93], [0.01, 8.15, 10.94], [1.37, 1.41, 12.26], [4.23, 3.99, 12.31], [4.08, 9.42, 12.35], [1.4, 6.86, 12.4], [0.0, 0.0, 13.71], [5.54, 5.43, 13.71], [2.77, 2.71, 13.71], [4.14, 6.86, 15.03], [1.46, 9.42, 15.08], [1.31, 3.99, 15.12], [4.17, 1.43, 15.17], [2.77, 5.43, 16.48], [2.77, 0.0, 16.48], [0.0, 8.14, 16.48], [1.37, 1.43, 17.8], [4.23, 3.99, 17.85], [4.08, 9.42, 17.89], [1.4, 6.86, 17.94], [0.0, 0.0, 19.26], [0.0, 5.43, 19.26], [2.77, 2.71, 19.26], [4.14, 6.88, 20.55], [1.45, 9.4, 20.61], [1.31, 4.01, 20.66], [4.17, 1.41, 20.71], [2.77, 5.48, 21.99], [2.76, 10.82, 22.02], [5.53, 8.15, 22.02], [1.44, 1.46, 23.33], [4.1, 3.97, 23.36], [4.08, 9.4, 23.45], [1.39, 6.88, 23.52], [5.22, 0.42, 24.54], [0.35, 4.97, 24.44], [2.78, 2.68, 25.01], [1.38, 4.1, 26.25], [4.03, 1.25, 26.31], [4.14, 6.54, 51.03], [4.14, 9.55, 51.0], [2.76, 10.76, 50.76], [4.15, 8.04, 50.1], [2.76, 8.02, 49.02], [2.76, 10.79, 48.93], [4.14, 10.76, 47.91], [2.76, 8.11, 47.12], [4.15, 9.28, 47.03], [4.14, 6.79, 46.92], [2.76, 7.94, 45.13], [5.53, 5.43, 44.98], [4.14, 6.61, 44.95], [2.76, 9.38, 44.09], [4.15, 9.34, 43.05], [4.14, 6.74, 43.06], [2.76, 6.71, 42.02], [4.15, 9.48, 41.16], [2.76, 10.65, 41.13], [5.53, 8.14, 40.98], [4.14, 9.32, 39.19], [4.14, 6.81, 39.04], [2.76, 7.99, 39.01], [4.15, 10.75, 38.15], [2.76, 10.72, 37.11], [2.76, 8.12, 37.13], [4.14, 8.09, 36.09], [2.76, 5.43, 35.23], [4.15, 6.6, 35.2], [4.15, 9.52, 35.05], [2.76, 10.68, 33.26], [5.53, 8.19, 33.15], [4.15, 9.36, 33.05], [2.76, 6.7, 32.27], [4.15, 6.68, 31.25], [4.15, 9.43, 31.15], [5.53, 9.43, 30.08], [4.15, 6.7, 29.42], [5.53, 7.91, 29.17], [5.53, 5.49, 29.15], [4.14, 1.12, 51.03], [4.14, 4.12, 51.0], [2.76, 5.34, 50.76], [4.15, 2.61, 50.1], [2.76, 2.6, 49.02], [2.76, 5.36, 48.93], [4.14, 5.33, 47.91], [2.76, 2.68, 47.12], [4.15, 3.85, 47.03], [4.14, 1.36, 46.92], [2.76, 2.51, 45.13], [5.53, 0.01, 44.98], [4.14, 1.18, 44.95], [2.76, 3.95, 44.09], [4.15, 3.91, 43.05], [4.14, 1.32, 43.06], [2.76, 1.28, 42.02], [4.15, 4.05, 41.16], [2.76, 5.23, 41.13], [5.53, 2.72, 40.98], [4.14, 3.89, 39.19], [4.14, 1.39, 39.04], [2.76, 2.56, 39.01], [4.15, 5.33, 38.15], [2.76, 5.29, 37.11], [2.76, 2.7, 37.13], [4.14, 2.66, 36.09], [2.76, 0.0, 35.23], [4.15, 1.18, 35.2], [4.15, 4.1, 35.05], [2.76, 5.25, 33.27], [5.53, 2.76, 33.14], [4.14, 3.93, 33.06], [2.76, 1.28, 32.25], [4.14, 1.25, 31.22], [4.15, 4.02, 31.16], [5.53, 4.0, 30.09], [4.15, 1.28, 29.35], [5.54, 2.5, 29.19], [5.54, 0.06, 29.14], [1.37, 6.54, 51.03], [1.37, 9.55, 51.0], [5.53, 10.76, 50.76], [1.38, 8.04, 50.1], [5.53, 8.02, 49.02], [5.53, 10.79, 48.93], [1.37, 10.76, 47.91], [5.53, 8.11, 47.12], [1.37, 9.28, 47.03], [1.37, 6.79, 46.92], [5.53, 7.94, 45.13], [2.76, 5.43, 44.98], [1.37, 6.61, 44.95], [5.53, 9.38, 44.09], [1.37, 9.34, 43.05], [1.37, 6.74, 43.06], [5.53, 6.71, 42.02], [1.37, 9.48, 41.16], [5.53, 10.65, 41.13], [2.76, 8.14, 40.98], [1.37, 9.32, 39.19], [1.37, 6.81, 39.04], [5.53, 7.99, 39.01], [1.37, 10.75, 38.15], [5.53, 10.72, 37.11], [5.53, 8.12, 37.13], [1.37, 8.09, 36.09], [5.53, 5.43, 35.23], [1.37, 6.6, 35.2], [1.37, 9.52, 35.05], [5.53, 10.68, 33.26], [2.76, 8.19, 33.15], [1.37, 9.36, 33.06], [5.53, 6.71, 32.27], [1.37, 6.68, 31.25], [1.37, 9.43, 31.16], [2.76, 9.42, 30.09], [1.37, 6.7, 29.42], [2.76, 7.92, 29.17], [2.76, 5.49, 29.16], [1.37, 1.12, 51.03], [1.37, 4.12, 51.0], [5.53, 5.34, 50.76], [1.38, 2.61, 50.1], [5.53, 2.6, 49.02], [5.53, 5.36, 48.93], [1.37, 5.33, 47.91], [5.53, 2.68, 47.12], [1.37, 3.85, 47.03], [1.37, 1.36, 46.92], [5.53, 2.51, 45.13], [2.76, 0.01, 44.98], [1.37, 1.18, 44.95], [5.53, 3.95, 44.09], [1.37, 3.91, 43.05], [1.37, 1.32, 43.06], [5.53, 1.28, 42.02], [1.37, 4.05, 41.16], [5.53, 5.23, 41.13], [2.76, 2.72, 40.98], [1.37, 3.89, 39.19], [1.37, 1.39, 39.04], [5.53, 2.56, 39.01], [1.37, 5.33, 38.15], [5.53, 5.29, 37.11], [5.53, 2.7, 37.13], [1.37, 2.66, 36.09], [5.53, 0.0, 35.23], [1.37, 1.18, 35.2], [1.37, 4.1, 35.05], [5.53, 5.25, 33.26], [2.76, 2.76, 33.14], [1.37, 3.93, 33.06], [5.52, 1.28, 32.25], [1.37, 1.25, 31.24], [1.37, 4.02, 31.16], [2.76, 4.0, 30.09], [1.37, 1.27, 29.41], [2.75, 2.5, 29.17], [2.75, 0.06, 29.16]], "relaxed_positions_A": [[1.46, 1.28, 6.57], [4.11, 4.14, 6.68], [0.35, 0.46, 8.4], [5.17, 4.98, 8.5], [2.74, 2.65, 7.91], [4.13, 6.88, 9.46], [1.45, 9.42, 9.51], [1.42, 3.95, 9.58], [4.1, 1.47, 9.61], [2.76, 5.45, 10.96], [2.79, 10.84, 10.93], [0.01, 8.15, 10.94], [1.37, 1.41, 12.26], [4.23, 3.99, 12.31], [4.08, 9.42, 12.35], [1.4, 6.86, 12.4], [0.0, 0.0, 13.71], [5.54, 5.43, 13.71], [2.77, 2.71, 13.71], [4.14, 6.86, 15.03], [1.46, 9.42, 15.08], [1.31, 3.99, 15.12], [4.17, 1.43, 15.17], [2.77, 5.43, 16.48], [2.77, 0.0, 16.48], [0.0, 8.14, 16.48], [1.37, 1.43, 17.8], [4.23, 3.99, 17.85], [4.08, 9.42, 17.89], [1.4, 6.86, 17.94], [0.0, 0.0, 19.26], [0.0, 5.43, 19.26], [2.77, 2.71, 19.26], [4.14, 6.89, 20.54], [1.45, 9.4, 20.61], [1.31, 4.01, 20.66], [4.17, 1.41, 20.71], [2.78, 5.49, 21.99], [2.76, 10.82, 22.02], [5.53, 8.15, 22.02], [1.45, 1.48, 23.31], [4.11, 3.97, 23.36], [4.08, 9.4, 23.45], [1.39, 6.88, 23.52], [5.24, 0.43, 24.53], [0.35, 4.97, 24.45], [2.78, 2.67, 25.02], [1.39, 4.1, 26.27], [4.03, 1.23, 26.31], [4.14, 6.55, 51.05], [4.14, 9.55, 51.02], [2.76, 10.76, 50.78], [4.15, 8.04, 50.11], [2.76, 8.02, 49.04], [2.76, 10.79, 48.95], [4.14, 10.76, 47.92], [2.76, 8.11, 47.14], [4.15, 9.28, 47.05], [4.15, 6.79, 46.93], [2.76, 7.94, 45.15], [5.53, 5.44, 44.99], [4.14, 6.61, 44.96], [2.76, 9.38, 44.11], [4.15, 9.34, 43.07], [4.14, 6.75, 43.08], [2.76, 6.71, 42.04], [4.15, 9.48, 41.18], [2.76, 10.65, 41.15], [5.53, 8.15, 41.0], [4.15, 9.32, 39.21], [4.15, 6.81, 39.06], [2.76, 7.99, 39.03], [4.15, 10.76, 38.17], [2.76, 10.72, 37.13], [2.76, 8.13, 37.15], [4.14, 8.09, 36.1], [2.76, 5.43, 35.25], [4.15, 6.61, 35.22], [4.15, 9.53, 35.07], [2.76, 10.68, 33.26], [5.53, 8.19, 33.14], [4.15, 9.36, 33.07], [2.76, 6.71, 32.27], [4.15, 6.68, 31.25], [4.15, 9.44, 31.16], [5.53, 9.43, 30.09], [4.14, 6.7, 29.42], [5.53, 7.92, 29.17], [5.53, 5.49, 29.15], [4.14, 1.12, 51.05], [4.14, 4.12, 51.02], [2.76, 5.34, 50.78], [4.15, 2.61, 50.11], [2.76, 2.6, 49.04], [2.76, 5.37, 48.95], [4.14, 5.33, 47.92], [2.76, 2.68, 47.14], [4.15, 3.85, 47.05], [4.15, 1.36, 46.93], [2.76, 2.51, 45.15], [5.53, 0.01, 44.99], [4.14, 1.19, 44.96], [2.76, 3.95, 44.11], [4.15, 3.92, 43.07], [4.14, 1.32, 43.08], [2.76, 1.28, 42.04], [4.15, 4.05, 41.18], [2.76, 5.23, 41.15], [5.53, 2.72, 41.0], [4.15, 3.89, 39.21], [4.15, 1.39, 39.06], [2.76, 2.56, 39.03], [4.15, 5.33, 38.17], [2.76, 5.3, 37.13], [2.76, 2.7, 37.15], [4.14, 2.66, 36.1], [2.76, 0.0, 35.25], [4.15, 1.18, 35.22], [4.15, 4.1, 35.07], [2.76, 5.25, 33.26], [5.53, 2.76, 33.13], [4.15, 3.93, 33.07], [2.76, 1.28, 32.26], [4.14, 1.25, 31.22], [4.15, 4.02, 31.16], [5.53, 4.0, 30.1], [4.15, 1.28, 29.37], [5.54, 2.5, 29.19], [5.54, 0.06, 29.15], [1.37, 6.55, 51.05], [1.37, 9.55, 51.02], [5.53, 10.76, 50.78], [1.38, 8.04, 50.11], [5.53, 8.02, 49.04], [5.53, 10.79, 48.95], [1.37, 10.76, 47.92], [5.53, 8.11, 47.14], [1.37, 9.28, 47.05], [1.37, 6.79, 46.93], [5.53, 7.94, 45.15], [2.76, 5.44, 44.99], [1.37, 6.61, 44.96], [5.53, 9.38, 44.11], [1.37, 9.34, 43.07], [1.37, 6.75, 43.08], [5.53, 6.71, 42.04], [1.37, 9.48, 41.18], [5.53, 10.65, 41.15], [2.76, 8.15, 41.0], [1.37, 9.32, 39.21], [1.37, 6.81, 39.06], [5.53, 7.99, 39.03], [1.37, 10.76, 38.17], [5.53, 10.72, 37.13], [5.53, 8.13, 37.15], [1.37, 8.09, 36.1], [5.53, 5.43, 35.25], [1.37, 6.61, 35.22], [1.37, 9.53, 35.07], [5.53, 10.68, 33.26], [2.76, 8.19, 33.14], [1.37, 9.36, 33.07], [5.53, 6.71, 32.27], [1.37, 6.68, 31.24], [1.37, 9.44, 31.16], [2.76, 9.43, 30.09], [1.38, 6.7, 29.42], [2.76, 7.92, 29.17], [2.76, 5.49, 29.16], [1.37, 1.12, 51.05], [1.37, 4.12, 51.02], [5.53, 5.34, 50.78], [1.38, 2.61, 50.11], [5.53, 2.6, 49.04], [5.53, 5.37, 48.95], [1.37, 5.33, 47.92], [5.53, 2.68, 47.14], [1.37, 3.85, 47.05], [1.37, 1.36, 46.93], [5.53, 2.51, 45.15], [2.76, 0.01, 44.99], [1.37, 1.19, 44.96], [5.53, 3.95, 44.11], [1.37, 3.92, 43.07], [1.37, 1.32, 43.08], [5.53, 1.28, 42.04], [1.37, 4.05, 41.18], [5.53, 5.23, 41.15], [2.76, 2.72, 41.0], [1.37, 3.89, 39.21], [1.37, 1.39, 39.06], [5.53, 2.56, 39.03], [1.37, 5.33, 38.17], [5.53, 5.3, 37.13], [5.53, 2.7, 37.15], [1.37, 2.66, 36.1], [5.53, 0.0, 35.25], [1.37, 1.18, 35.22], [1.37, 4.1, 35.07], [5.53, 5.25, 33.27], [2.76, 2.76, 33.13], [1.37, 3.93, 33.07], [5.53, 1.28, 32.26], [1.37, 1.25, 31.24], [1.37, 4.02, 31.16], [2.76, 4.0, 30.09], [1.37, 1.28, 29.42], [2.75, 2.5, 29.17], [2.75, 0.06, 29.16]], "largest_force_eV_per_A": 0.071}, "notes_on_the_results": {"warnings": ["ZnAl₂Se₄'s bare levels, and so the dipole, are those of its partly filled plane, and may be far from a real surface's. So may the line-up, where the crystals hardly bond."]}, "run_times": ["structure search with the learned potential PET-MAD and D3 (209 atoms): 696 s on 16 vCPUs (AMD EPYC).", "r²SCAN+rVV10 potentials and edges of a bulk crystal in our DFT code, 2 runs (7 to 10 atoms): 5 to 7 s each on 16 vCPUs (AMD EPYC, Intel Xeon).", "HSE06 band edges of a bulk crystal in our DFT code, 2 runs (7 to 10 atoms): 12 to 27 s each on 16 vCPUs (AMD EPYC, Intel Xeon).", "r²SCAN+rVV10 relaxation of a slab in our DFT code, 3 runs (49 to 209 atoms): 55 to 526 s each on 16 vCPUs (AMD EPYC, Intel Xeon).", "r²SCAN+rVV10 single point of a slab in our DFT code, 3 runs (49 to 209 atoms): 25 to 573 s each on 16 vCPUs (Intel Xeon)."]}